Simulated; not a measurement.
{"series": "Pairs of Si on a site of Zr with a defect between the sites in monoclinic ZrO2, at the charge +1", "what_changes": "the partner", "about": "These values are gathered from the members' own records, and the series may have further members that aren't given here. A pair of members is compared in the methods that have both. The methods disagree on it if two put it in opposite orders, each by more than any stated margin, and it's otherwise too close to tell if one is within that margin. Signs are counted likewise. A percentage is null where the mean size is within the margin. Agreement between methods doesn't show that they're right.", "quantities": [{"quantity": "the relaxation volume with the Fermi level tied to the conduction band's edge, in Å³", "methods_and_checks": ["Plane-wave PAW DFT, from supercells' stresses, with each method on its own lattice. Against measurements, and as a share of their mean size, HSE06 missed the volumes of 12 dopants in Si, Ge, GaAs and diamond by 20% on average, the pressure shifts of 16 levels in Si, Ge, GaAs and InP by 19%, and the traceless dipoles of 6 defects in Si and diamond by 26%, with every clear sign right. Most of those levels' shifts are largely the band's own. No other host was checked, and so no oxide or nitride."], "members": [{"member": "an interstitial H", "HSE06": 4.3, "DD-r²SCAN": 5.2, "r²SCAN": 5.2}, {"member": "an interstitial O", "HSE06": -0.5, "DD-r²SCAN": 0.2, "r²SCAN": 0.0}], "agreement": {"margin": 0.7, "all methods": {"on_each_member's_sign": {"agree": 1, "disagree": 0, "too_close_to_tell": 1}, "on_each_pair's_order": {"agree": 1, "disagree": 0}}, "DD-r²SCAN against HSE06": {"on_each_member's_sign": {"agree": 1, "disagree": 0, "too_close_to_tell": 1}, "on_each_pair's_order": {"agree": 1, "disagree": 0}, "mean_difference": 0.8, "mean_absolute_difference_as_percent_of_the_mean_size": 33.3, "mean_absolute_difference_in_changes_between_members_as_percent_of_their_mean_size": 4.2}, "r²SCAN against HSE06": {"on_each_member's_sign": {"agree": 1, "disagree": 0, "too_close_to_tell": 1}, "on_each_pair's_order": {"agree": 1, "disagree": 0}, "mean_difference": 0.7, "mean_absolute_difference_as_percent_of_the_mean_size": 29.2, "mean_absolute_difference_in_changes_between_members_as_percent_of_their_mean_size": 8.3}}}]}